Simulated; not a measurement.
{"formula": "Ra2Cu(PO4)2", "space_group": "C2/m", "property": "magnetic ground state among collinear orders", "method": {"name": "r²SCAN", "program": "dft", "known_error": "On insulators without a U in our tests, it told rightly whether a magnet has a net moment or is an antiferromagnet in 124 of 135, missed measured ordered moments by 0.4 μB on average, and gave an order to 9 of 22 that really have none."}, "notes": ["The moments are spins alone, and a site's is that within a sphere whose radius is about 0.4 of its atom's shortest bond.", "A label such as O3 counts that element's sites, in the structure's order.", "The values with spin–orbit coupling rest on a further run, with no atom moved and the spins started along c. All the others leave it out.", "Nearly all the compounds of Ra from which the hull is built are copies of like elements' compounds, so a missing competing phase is likelier than usual."], "caution": "Some of these results are doubtful; see the notes after them.", "structure": {"cell": {"a": 12.575, "b": 5.171, "c": 7.05, "beta": 105.46}, "sites": [["Ra", "4i", 0.3256, 0, 0.285], ["Cu", "2a", 0, 0, 0], ["P", "4i", 0.3718, 0, 0.8013], ["O", "4i", 0.2532, 0, 0.6658], ["O", "4i", 0.4548, 0, 0.6798], ["O", "8j", 0.1174, 0.2565, 0.0633]], "relaxed_in": "r²SCAN", "starting_structure": "a guess, made by putting other elements into another crystal's structure, with its cell estimated from like compounds, by learned potentials and a fit to DFT's volumes"}, "values": {"magnetic_order": "antiferromagnetic", "kind_of_order_is_decided_in_this_method": true, "net_moment_μB_per_formula_unit": 0.0, "site_moments_μB": {"Cu": [0.68, -0.68], "O3": [0.06, -0.06]}, "with_spin_orbit": {"sizes_of_spin_moments_μB": {"Cu": 0.68}}, "without_it_on_the_same_k_points": {"sizes_of_spin_moments_μB": {"Cu": 0.68}}, "list_of_orders": [{"order": "the ground state's order (spins opposed in all of the Cu–Cu pairs at 5.17 Å, half at 6.80 Å and all at 7.05 Å)", "energy_meV_per_magnetic_atom": -14.4}, {"order": "spins opposed in all of the Cu–Cu pairs at 5.17 Å, half at 6.80 Å and none at 7.05 Å", "energy_meV_per_magnetic_atom": -14.3}, {"order": "spins opposed in none of the Cu–Cu pairs at 5.17 Å, all at 6.80 Å and none at 7.05 Å", "energy_meV_per_magnetic_atom": -0.1}, {"order": "spins opposed in none of the Cu–Cu pairs at 5.17 Å, all at 6.80 Å and all at 7.05 Å", "energy_meV_per_magnetic_atom": -0.1}, {"order": "parallel spins", "energy_meV_per_magnetic_atom": 0}]}, "ground_state": {"method": "r²SCAN", "program": "dft", "energy_above_hull_meV_per_atom": 0}, "notes_on_the_results": {"notes": ["By their coarse meshes of k-points, the list's energies can be several meV off.", "Spins are opposed in all of the Cu–Cu pairs at 5.17 Å and in half at 6.80 Å. The spins form alternating (1 1 −1) layers, 4.1 Å apart.", "This is the lowest state found from seven collinear starts. The list's distances and energies, per Cu, are from rougher runs with fewer k-points, on the structure relaxed from parallel spins. With the full k-points, and relaxed only where that promised a gain, this state lies 14.4 meV per Cu below parallel spins. Relaxing this order promised next to no gain, so its structure is the one to which the parallel start relaxed. The list leaves out further states, from 0.0 up.", "Without a U, the gap in r²SCAN of a compound with moments on an open d shell can be several times too narrow."]}}